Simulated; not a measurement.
{"subject": "The ideal tensile strength of the Σ7 (321)[-111] symmetric tilt boundary of Au (fcc), with Pb in place of Au", "series": ["Tensile strength of the Σ7 (321)[-111] symmetric tilt boundary of Au (fcc) with guests, at 3.1 atoms per nm²", "Tensile strength of grain boundaries of Au (fcc) with Pb"], "method": "Plane-wave PAW DFT in VASP 6.6.1 (our patched build, which its runs name), at 0 K, without vibrations or spin–orbit coupling. A periodic bicrystal is stretched along its boundaries' normal, with its width held at the bulk's and no shear strain, and its atoms are relaxed at each step. The strength is the highest normal stress on that path. r²SCAN, PBEsol and RPBE each have a path of their own, on their own lattice and with their own random shaking. The cell is too small for a crack or a dislocation to start locally, so this is an ideal strength, far above a real one. The cell has 44 sites, is 5.1 Å across at its narrowest, and has two equivalent boundaries about 12 Å apart. Their starting form was proposed by a search on potentials, relaxed by DFT in our DFT code, and scaled to VASP's lattice. Strains count from that clean cell's height. Each boundary has one Pb atom for every 0.32 nm², started at the site that was lowest for it in a wider cell, though another may be lower at this coverage. Whether so much would gather there isn't tested. A large guest's path starts compressed, and that of a small one on a site may start stretched. The clean boundary is pulled in the same cell, which may be wider than its smallest repeat, and so weaker. The steps are of 3% strain, until the stress has fallen by a fifth, or for three steps after its highest. A bicrystal goes on past such a fall while it has slid more than it has opened, and for up to six steps after its highest while its stress is rising again. Two more, of 1.5% and 0.75%, then start from the highest point so far, and from any earlier peak that it fell a fifth from. Each step's start is shaken by 0.02 Å, and relaxed without symmetry, by an optimiser of ours, to 0.008 eV/Å, or until its stress is 30% under the highest. So a stress that is marked as not fully relaxed shows only where we stopped, and might have fallen to nothing. No test for saddles follows, and the highest point usually lies slightly past an instability. The datasets are Au and Pb_d, the cutoff is 450 eV, and the Gaussian smearing is 0.15 eV. The bicrystal's mesh is 5×6×1. Stresses are corrected for the basis's own (Pulay) stress, which was found from the bulk's energies, and is +0.0 GPa in r²SCAN. The k-points that are listed for the lattice's runs are counted before the crystal's symmetry reduced them. The paths have no spin.", "known_errors": "In our tests, other shaking and a finer k-mesh changed 15 strengths of six boundaries by a median 2%, but one by over 10% (Cu with Bi), and moved Cu's stresses before the peak by up to 9% of its strength, and Al's by about 5%. Merely rerunning an Ir boundary that rearranges changed its strength by up to 12%. Doubling the cell's narrow side lowered the strength of Mo's Σ5 (310) by 11%, and made the Σ3 (111) of Mo and W give way sooner too, but didn't change that of NiAl's Σ5 (310). A second code, our DFT code, with the unstretched cell's height and shear relaxed, gave seven r²SCAN strengths from 5% lower to 0.5% higher. ", "lab_check": "This sort passed its lab check, of the sign of a guest's effect in metals, but with no margin. By the median of two or three boundaries, r²SCAN had the right sign for 36 of 37 pairs of guest and metal that mechanical tests find embrittled, and for 4 of 6 that they find strengthened. Three of those six changes are within 2% of zero, and it wrongly has Th weaken Ir by about 30%. Two more pairs had too few values. Most of the measurements are loose, and the strengths' sizes are unchecked.", "doubts": ["Some of these results are doubtful; see the notes after them."], "the_clean_boundary": {"strain_percent_and_stress_GPa": {"r²SCAN": [[0.0, -0.2], [3.0, 4.1], [6.0, 7.2], [9.0, 9.2], [12.0, 9.9], [15.0, 10.3], [15.75, 10.3], [16.5, 7.1, "not fully relaxed"], [18.0, 7.7]], "PBEsol": [[0.0, 0.0], [3.0, 5.0], [6.0, 8.6], [9.0, 11.0], [12.0, 12.2], [15.0, 12.6], [16.5, 12.8], [17.25, 9.9, "not fully relaxed"], [18.0, 10.2, "not fully relaxed"], [21.0, 9.2], [24.0, 8.8, "not fully relaxed"]], "RPBE": [[0.0, -0.4], [3.0, 2.9], [6.0, 5.2], [9.0, 6.7], [12.0, 7.2], [13.5, 7.2], [14.25, 5.0, "not fully relaxed"], [15.0, 5.0, "not fully relaxed"]]}, "strength_GPa": {"r²SCAN": 10.3, "PBEsol": 12.8, "RPBE": 7.2}, "r²SCAN_at_the_highest_stress": {"mean_sideways_stress_GPa": 10.8, "shear_stress_on_the_plane_GPa": 0.0}, "r²SCAN_structures": {"most_stretched_bond": {"atoms": "Au–Au", "length_A": {"at_0_percent": 3.0, "at_the_highest_stress": 4.21}, "its_nearer_atom_from_a_boundary_A": 1.0}, "roomiest_hole": {"at_0_percent": {"radius_to_the_nearest_nucleus_A": 2.3, "that_atom's_first_distance_from_a_boundary_A": 3}, "at_the_highest_stress": {"radius_to_the_nearest_nucleus_A": 2.5, "that_atom's_first_distance_from_a_boundary_A": 1}, "at_18_percent": {"radius_to_the_nearest_nucleus_A": 2.9, "that_atom's_first_distance_from_a_boundary_A": 3}}, "largest_sideways_slip_between_neighbours_A": {"at_the_highest_stress": 0.5, "at_18_percent": 2.0}}}, "the_boundary_with_Pb": {"strain_percent_and_stress_GPa": {"r²SCAN": [[0.0, -3.9], [3.0, 1.3], [6.0, 4.7], [9.0, 7.0], [9.75, 7.0], [10.5, 6.6], [12.0, 5.7], [15.0, 6.7], [18.0, 5.7]], "PBEsol": [[0.0, -4.0], [3.0, 1.7], [6.0, 5.9], [9.0, 8.3], [12.0, 9.3], [15.0, 9.8], [15.75, 8.6], [16.5, 8.9], [18.0, 8.1], [21.0, 8.1], [24.0, 8.4], [27.0, 9.7], [30.0, 7.5]], "RPBE": [[0.0, -3.3], [3.0, 0.9], [6.0, 3.5], [9.0, 4.8], [12.0, 5.1], [12.75, 4.6], [13.5, 4.8], [15.0, 3.5, "not fully relaxed"], [18.0, 3.6, "not fully relaxed"], [21.0, 4.0], [24.0, 3.7]]}, "last_stress_before_it_first_gave_way_GPa": {"PBEsol": 9.3}, "strength_GPa": {"r²SCAN": 7.0, "PBEsol": 9.8, "RPBE": 5.1}, "r²SCAN_at_the_highest_stress": {"mean_sideways_stress_GPa": 6.2, "shear_stress_on_the_plane_GPa": 0.0}, "r²SCAN_structures": {"most_stretched_bond": {"atoms": "Au–Au", "length_A": {"at_0_percent": 3.07, "at_the_highest_stress": 4.13}, "its_nearer_atom_from_a_boundary_A": 0.8}, "roomiest_hole": {"at_0_percent": {"radius_to_the_nearest_nucleus_A": 2.2, "that_atom's_first_distance_from_a_boundary_A": 3}, "at_the_highest_stress": {"radius_to_the_nearest_nucleus_A": 2.3, "that_atom's_first_distance_from_a_boundary_A": 1}, "at_18_percent": {"radius_to_the_nearest_nucleus_A": 2.6, "that_atom's_first_distance_from_a_boundary_A": 3}}, "largest_sideways_slip_between_neighbours_A": {"at_the_highest_stress": 0.7, "at_18_percent": 3.6}}}, "result": {"strength_GPa": {"r²SCAN": 7.0, "PBEsol": 9.8, "RPBE": 5.1}, "change_from_the_clean_boundary_percent": {"r²SCAN": -32.2, "PBEsol": -23.2, "RPBE": -29.1}, "agreement": "The methods span 48% of the highest strength. In r²SCAN, PBEsol and RPBE it's weaker than the clean boundary. In r²SCAN, PBEsol and RPBE a boundary rearranged before its highest stress, so that comparison is less sure."}, "structure": {"about": "The bicrystal at its highest stress, relaxed in r²SCAN, in Cartesian Å. Its boundaries began near 0.5 and 0.0 of its height.", "cell": [[4.765, 4.458, 0.0], [-2.383, 4.458, 0.0], [0.0, 0.0, 27.276]], "atoms": ["Au 3.91 5.71 0.63", "Au 1.56 7.31 1.31", "Au 1.49 4.45 1.85", "Au -0.91 6.02 2.41", "Au -0.88 3.19 2.96", "Au 3.89 4.76 3.57", "Au 1.49 6.33 4.16", "Au 1.46 3.49 4.70", "Au -0.91 5.08 5.30", "Au -0.93 2.19 5.89", "Au 1.43 8.25 6.43", "Au 1.44 5.36 7.06", "Au 1.42 2.53 7.63", "Au -0.97 4.14 8.13", "Au -0.91 1.26 8.86", "Au 1.43 7.31 9.30", "Au 1.50 4.49 9.98", "Au -0.74 6.17 10.76", "Au -1.08 3.33 10.88", "Au 0.80 6.48 13.29", "Au 0.94 3.71 12.75", "Au -1.53 3.22 14.27", "Au 0.83 1.62 14.95", "Au 0.89 4.48 15.49", "Au 3.30 2.90 16.05", "Au 3.27 5.73 16.61", "Au -1.51 4.17 17.22", "Au 0.89 2.60 17.81", "Au 0.92 5.44 18.35", "Au 3.29 3.84 18.95", "Au 3.31 6.73 19.54", "Au 0.95 0.68 20.07", "Au 0.94 3.56 20.70", "Au 0.96 6.40 21.27", "Au 3.35 4.78 21.78", "Au 3.29 7.67 22.50", "Au 0.96 1.61 22.94", "Au 0.89 4.43 23.62", "Au 3.14 2.76 24.39", "Au 3.47 5.59 24.53", "Au 1.58 2.45 26.92", "Au 1.43 5.23 26.38", "Pb 3.79 5.02 12.48", "Pb -1.40 3.91 26.11"]}, "notes_on_the_results": {"doubts": ["In r²SCAN and RPBE, the boundary with Pb left its starting form before its highest stress, as neighbours slid by over 1 Å, so that is a rearranged structure's.", "In PBEsol, the boundary with Pb gave way in part before its highest stress, so that is a rearranged structure's, and may depend much on the steps and the shaking."]}, "run_times": ["r²SCAN stresses of the perfect crystal, for its lattice, in VASP (1 atoms): 105 s on 16 vCPUs (AMD EPYC).", "PBEsol stresses of the perfect crystal, for its lattice, in VASP (1 atoms): 40 s on 16 vCPUs (AMD EPYC).", "RPBE stresses of the perfect crystal, for its lattice, in VASP (1 atoms): 52 s on 16 vCPUs (AMD EPYC).", "r²SCAN relaxation in VASP, 18 runs (44 atoms): 1,332 to 9,724 s each on 32 vCPUs (AMD EPYC, Intel Xeon).", "PBEsol relaxation in VASP, 24 runs (44 atoms): 508 to 8,084 s each on 32 vCPUs (AMD EPYC, Intel Xeon).", "RPBE relaxation in VASP, 19 runs (44 atoms): 726 to 4,712 s each on 32 vCPUs (AMD EPYC, Intel Xeon)."]}